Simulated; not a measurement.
{"property": "nucleation of a metal on a surface: a small cluster, flat against heaped", "metal": "W", "atoms": 5, "substrate": "bare TiN(111), ending in Ti", "series": ["W clusters on bare TiN(111), ending in Ti, by the number of atoms", "Clusters of 5 atoms on bare TiN(111), ending in Ti, by the metal", "Clusters of 5 W atoms, by the substrate"], "slab": "The slab was cut from the bulk crystal, with 7 atomic layers, of which 4 are Ti. The lowest 3 are held at the bulk's places. A held layer of O covers its back. Its cell has 96 atoms. This slab's lowest state is magnetic in r²SCAN+rVV10, and more weakly so in RPBE, which wasn't checked against a measurement.", "method": "Plane-wave PAW DFT, with a dipole correction, a 3×3 k-mesh and 0.15 eV of Gaussian smearing, from which the energies are extrapolated to none. PBEsol (cutoff 510 eV) chose the structures. r²SCAN+rVV10 (570 eV) and RPBE (510 eV) relaxed those again wherever they give a value, with no wider search. All are on r²SCAN+rVV10's lattice. In the DFT code each final energy had a search for lower electronic states with collinear spins, which doesn't try every magnetic order. There is no spin–orbit, zero-point or thermal term, and no vibrations were calculated. The free atom is in each method's lowest state, which needn't be the real atom's.", "search": "The learned potentials PET-MAD-S v1.6.0 and PET-OMat-S v1.0.0 (with D3) and a third one relaxed 470 random, grown and altered starts, and any that split or came within 4.3 Å of its periodic image was dropped. PBEsol at 450 eV on a 2×2 k-mesh shifted off Γ began to relax 19 of their low structures, and went on with 8, of which 4 had the full settings. A potential also chose some of the relaxations' steps, but every structure here ends on DFT's own forces (at most 0.06 eV/Å, or 0.08 in the other relaxed methods).", "definitions": "A cluster is heaped if an atom sits on top of others, or stands over 1.2 Å above one and clearly further from the slab, so an upright one counts. Any other is called flat, and can be tilted, puckered or even three-dimensional. Either may be a saddle. One under which a bond of the slab has parted counts apart, as reacted. Reactions, alloying and defects weren't searched for. But for their difference, the energies are of the lower of flat and heaped, and a positive binding is a gain.", "known_errors": "This method missed our own marks against measurements. In r²SCAN+rVV10, dimers' binding on metals had a median error of 47% (0.09 eV; always guessing the measured median gives 34%), too strong in 6 of 14, with the right sign in 10 of 11 changes over 0.1 eV. Lone atoms' binding, nearly all on metals, had a median error of 26% (0.53 eV; always guessing the measured median gives 15%), too strong in 21 of 26, with the right sign in 48 of 62 changes over 0.1 eV. Whether the flat cluster of six is the lower gave the observed wetting in 50 of 59 pairs, and wrongly said 'wets' in 9 and 'does not wet' in 0, while guessing that metals alone are wetted gets 50. No nitride, silica or passivated face was among these. A search of twice the effort from another seed, on 25 random pairs of this sort, ended over 0.1 eV lower for 8 of 129 structures and as much higher for 1 (by at most 1.2 eV, or 11% of that one's binding against free atoms). It found 6 forms that the first hadn't, and missed 3. With a denser mesh (and a metal one layer thicker) or a wider sheet, the binding per atom of 12 clusters of four against free atoms moved by at most 0.09 eV (2%). Heaped less flat moved by at most 0.11 eV (10% of its mean size), but for one case whose new search missed the lowest heap, by 2.0 eV.", "doubts": ["Some of these results are doubtful; see the notes after them."], "energies_eV": {"heaped less flat, for the whole cluster (positive if flat is lower)": {"PBEsol": 1.11, "r²SCAN+rVV10": 1.1, "RPBE": 0.97}, "binding per atom, against lone adatoms": {"PBEsol": 1.32, "r²SCAN+rVV10": 1.28, "RPBE": 1.2}, "binding of the last atom, against a lone adatom": {"PBEsol": 1.37, "r²SCAN+rVV10": 1.26, "RPBE": 1.23}, "energy per atom over the bulk metal": {"PBEsol": 1.54, "r²SCAN+rVV10": 1.67, "RPBE": 1.36}, "binding per atom, against free atoms": {"PBEsol": 7.6, "r²SCAN+rVV10": 6.69, "RPBE": 6.3}, "binding against two clusters, of 3 and 2 atoms": {"PBEsol": 1.56, "r²SCAN+rVV10": 1.58, "RPBE": 1.33}}, "agreement_on_the_sign": {"heaped less flat, for the whole cluster (positive if flat is lower)": "all 3 methods agree", "binding per atom, against lone adatoms": "all 3 methods agree"}, "structures_in_PBEsol": {"surface_cell_ang": [[10.35, 0.0], [-5.17, 8.96]], "flat": {"shape": "planar", "raised_atoms": 0, "distances_between_neighbours_ang": [2.36, 2.41, 2.53, 2.58, 2.6, 2.64, 2.98], "each_atom's_nearest_in_the_slab_ang": ["Ti 2.70, Ti 2.81, Ti 2.82", "Ti 2.77, Ti 2.77, Ti 2.98", "Ti 2.59, Ti 2.86, Ti 2.89", "Ti 2.54, Ti 2.58", "Ti 2.48, Ti 2.66"], "heights_over_the_clean_slab's_highest_atom_but_H_ang": [2.23, 2.26, 2.16, 2.11, 2.07], "largest_move_of_a_slab_atom_but_H_ang": 0.1, "bader_charge_e": -2.8, "atoms'_Hirshfeld_moments_muB": [0.0, 0.0, 0.0, 0.0, 0.0], "moment_of_the_cell_muB": 0.0, "work_function_eV": 3.98, "binding_within_the_cluster_lifted_off_and_frozen_eV": 19.31, "binding_of_that_frozen_cluster_to_the_slab_eV": 18.7, "distance_to_its_periodic_image_ang": 5.5, "atoms_from_its_middle_ang": ["W 2.06 -0.48 0.06", "W -0.63 0.82 0.10", "W -0.34 -1.57 -0.01", "W 1.68 1.85 -0.05", "W -2.76 -0.61 -0.10"], "nearest_slab_atoms_ang": ["Ti -2.24 -1.87 -2.17", "Ti 2.88 1.05 -2.15", "Ti 0.33 2.52 -2.15", "Ti 0.37 -0.38 -2.19", "Ti -2.24 1.01 -2.14", "Ti 2.86 -1.84 -2.13", "Ti 0.28 -3.35 -2.15", "Ti -4.82 -0.43 -2.11", "Ti 2.91 4.04 -2.13"]}, "heaped": {"shape": "three-dimensional", "raised_atoms": 1, "distances_between_neighbours_ang": [2.37, 2.39, 2.39, 2.51, 2.51, 2.88, 2.88, 3.1, 3.19], "each_atom's_nearest_in_the_slab_ang": ["Ti 2.69, Ti 2.71, Ti 2.81", "Ti 2.48, Ti 2.82, Ti 2.82", "Ti 4.14", "Ti 2.63, Ti 2.63, Ti 2.86", "Ti 2.69, Ti 2.71, Ti 2.81"], "heights_over_the_clean_slab's_highest_atom_but_H_ang": [2.12, 2.09, 3.79, 2.13, 2.12], "largest_move_of_a_slab_atom_but_H_ang": 0.12, "bader_charge_e": -2.31, "atoms'_Hirshfeld_moments_muB": [0.0, 0.0, 0.0, 0.0, 0.0], "moment_of_the_cell_muB": 0.0, "work_function_eV": 3.9, "binding_within_the_cluster_lifted_off_and_frozen_eV": 21.26, "binding_of_that_frozen_cluster_to_the_slab_eV": 15.64, "distance_to_its_periodic_image_ang": 5.9, "atoms_from_its_middle_ang": ["W 1.23 -0.98 -0.33", "W -1.11 -1.91 -0.36", "W 0.25 0.42 1.34", "W 1.10 1.90 -0.32", "W -1.46 0.57 -0.33"], "nearest_slab_atoms_ang": ["Ti -0.51 -0.89 -2.54", "Ti -0.50 2.02 -2.41", "Ti 2.00 0.58 -2.41", "Ti -3.06 0.60 -2.50", "Ti 2.05 -2.35 -2.50", "Ti -3.02 -2.36 -2.38", "Ti -0.54 -3.79 -2.38", "Ti 2.05 3.55 -2.45"]}}, "lone_adatom": {"binding_against_the_free_atom_eV": {"PBEsol": 6.28, "r²SCAN+rVV10": 5.4, "RPBE": 5.09}, "in_PBEsol": {"each_atom's_nearest_in_the_slab_ang": ["Ti 2.48, Ti 2.48, Ti 2.48"], "heights_over_the_clean_slab's_highest_atom_but_H_ang": [1.85], "largest_move_of_a_slab_atom_but_H_ang": 0.09, "bader_charge_e": -0.87, "atoms'_Hirshfeld_moments_muB": [-0.4], "moment_of_the_cell_muB": 3.4, "work_function_eV": 4.37}}, "free_atom's_unpaired_electrons": {"PBEsol": 6.0, "r²SCAN+rVV10": 6.0, "RPBE": 6.0}, "bulk_metal_cohesive_energy_eV": {"PBEsol": 9.14, "r²SCAN+rVV10": 8.35, "RPBE": 7.66}, "clean_slab_in_PBEsol": {"work_function_eV": 4.6}, "other_runs": "Those of the lone adatom, the clean slab and the other references are in this pair's record of two atoms, and each smaller cluster's in its own.", "notes_on_the_results": {"doubts": ["Under the lone adatom, the slab's own moment changed by -3 μB in PBEsol.", "Under the flat cluster of 4, the slab's own moment changed by -7 μB in PBEsol.", "Under the heaped cluster of 4, the slab's own moment changed by -7 μB in PBEsol.", "Under the flat cluster, the slab's own moment changed by -7 μB in PBEsol.", "Under the heaped cluster, the slab's own moment changed by -7 μB in PBEsol.", "The program questioned the state or energy of the lone adatom in PBEsol (unconfirmed_state), the lone adatom in r²SCAN+rVV10 (unconfirmed_state), the lone adatom in RPBE (unconfirmed_state), the flat cluster of 4 in r²SCAN+rVV10 (unconfirmed_state), the flat cluster of 4 in RPBE (unconfirmed_state), the heaped cluster of 4 in r²SCAN+rVV10 (unconfirmed_state), the heaped cluster of 4 in RPBE (unconfirmed_state), the flat cluster in r²SCAN+rVV10 (unconfirmed_state) and the heaped cluster in r²SCAN+rVV10 (unconfirmed_state).", "The clean slab is magnetic in PBEsol, r²SCAN+rVV10 and RPBE, which may be an artefact, and the energies there include whatever of that magnetism the metal quenches."]}, "run_times": ["relaxations with a learned potential, and not DFT, 5 runs (101 atoms): 1 to 12 s each on one shared H100.", "search for a cluster's structures on the learned potential PET-MAD-S v1.6.0 (101 atoms): 491 s on 8 vCPUs (AMD EPYC).", "search for a cluster's structures on the learned potential PET-OMat-S v1.0.0 (101 atoms): 725 s on 8 vCPUs (AMD EPYC).", "PBEsol points of a first look at a cluster, in the DFT code, 10 runs (101 atoms): 149 to 211 s each on 16 vCPUs (AMD EPYC).", "PBEsol points of a first look at a cluster (first steps chosen on PET-OMat-S v1.0.0, corrected to them), in the DFT code, 5 runs (101 atoms): 158 to 187 s each on 16 vCPUs (AMD EPYC).", "PBEsol points of a first look at a cluster (first steps chosen on PET-MAD-S v1.6.0, corrected to them), in the DFT code, 4 runs (101 atoms): 182 to 235 s each on 16 vCPUs (AMD EPYC).", "PBEsol points that relax a cluster, in the DFT code, 5 runs (101 atoms): 40 to 477 s each on 16 vCPUs (AMD EPYC).", "PBEsol points that relax a cluster (first steps chosen on PET-OMat-S v1.0.0, corrected to them), in the DFT code, 2 runs (101 atoms): 205 to 516 s each on 16 vCPUs (AMD EPYC).", "PBEsol points that relax a cluster (first steps chosen on PET-MAD-S v1.6.0, corrected to them), in the DFT code (101 atoms): 88 s on 16 vCPUs (AMD EPYC).", "PBEsol points that relax a cluster, with the search for lower states, in the DFT code, 3 runs (101 atoms): 315 to 347 s each on 32 vCPUs (AMD EPYC).", "PBEsol points that relax a cluster, with the search for lower states (first steps chosen on PET-OMat-S v1.0.0, corrected to them), in the DFT code (101 atoms): 713 s on 32 vCPUs (AMD EPYC).", "r²SCAN+rVV10 points that relax a cluster, with the search for lower states, in the DFT code, 2 runs (101 atoms): 1,682 to 2,255 s each on 32 vCPUs (AMD EPYC, Intel Xeon).", "RPBE points that relax a cluster, with the search for lower states, in the DFT code, 2 runs (101 atoms): 489 to 811 s each on 32 vCPUs (AMD EPYC).", "PBEsol single points of a cluster lifted off its slab, with the search for lower states, in the DFT code, 2 runs (5 atoms): 31 to 117 s each on 8 vCPUs (AMD EPYC)."]}